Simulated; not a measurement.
{"series": "Competing phases: perovskite ALuO₃, stress-free", "what_changes": "A", "about": "These values are gathered from the members' own records, and the series may have further members that aren't given here. A pair of members is compared in the methods that have both. The methods disagree on it if two put it in opposite orders, each by more than any stated margin, and it's otherwise too close to tell if one is within that margin. Signs are counted likewise. A percentage is null where the mean size is within the margin. Agreement between methods doesn't show that they're right.", "quantities": [{"quantity": "the ilmenite-type phase's energy over the perovskite one's, in meV per formula unit", "methods_and_checks": ["DFT in VASP at 0 K, in small ordered cells, from structures that the learned potential PET-MAD proposed. Each functional has its own relaxations, but for HSE06, which is on the r²SCAN+rVV10 structures. For such cells it has no check against measurements."], "members": [{"member": "La", "r²SCAN+rVV10": 466.1, "PBEsol": 371.1, "LDA": 422.6}, {"member": "Nd", "r²SCAN+rVV10": 348.1, "PBEsol": 266.1, "LDA": 316.3}], "agreement": {"margin": 1.5, "all methods": {"on_each_member's_sign": {"agree": 2, "disagree": 0}, "on_each_pair's_order": {"agree": 1, "disagree": 0}}, "PBEsol against r²SCAN+rVV10": {"on_each_member's_sign": {"agree": 2, "disagree": 0}, "on_each_pair's_order": {"agree": 1, "disagree": 0}, "mean_difference": -88.5, "mean_absolute_difference_as_percent_of_the_mean_size": 21.7, "mean_absolute_difference_in_changes_between_members_as_percent_of_their_mean_size": 11.0}, "LDA against r²SCAN+rVV10": {"on_each_member's_sign": {"agree": 2, "disagree": 0}, "on_each_pair's_order": {"agree": 1, "disagree": 0}, "mean_difference": -37.7, "mean_absolute_difference_as_percent_of_the_mean_size": 9.2, "mean_absolute_difference_in_changes_between_members_as_percent_of_their_mean_size": 9.9}}}, {"quantity": "the 4H hexagonal phase's energy over the perovskite one's, in meV per formula unit", "methods_and_checks": ["DFT in VASP at 0 K, in small ordered cells, from structures that the learned potential PET-MAD proposed. Each functional has its own relaxations, but for HSE06, which is on the r²SCAN+rVV10 structures. For such cells it has no check against measurements."], "members": [{"member": "La", "note": "From some starts the learned potential relaxed the 4H hexagonal cell into another structure, which it put about 243 meV per formula unit lower, so that cell is probably only metastable.", "r²SCAN+rVV10": 685.7, "PBEsol": 598.4, "LDA": 667.7, "HSE06": 568.2}, {"member": "Nd", "note": "From some starts the learned potential relaxed the 4H hexagonal cell into another structure, which it put about 328 meV per formula unit lower, so that cell is probably only metastable. The 4H hexagonal cell is partly rebuilt, since its framework has 2 bonds that the ideal phase lacks. ", "r²SCAN+rVV10": 729.5, "PBEsol": 592.0, "LDA": 679.8}], "agreement": {"margin": 1.5, "all methods": {"on_each_member's_sign": {"agree": 2, "disagree": 0}, "on_each_pair's_order": {"agree": 0, "disagree": 1}}, "PBEsol against r²SCAN+rVV10": {"on_each_member's_sign": {"agree": 2, "disagree": 0}, "on_each_pair's_order": {"agree": 0, "disagree": 1}, "mean_difference": -112.0, "mean_absolute_difference_as_percent_of_the_mean_size": 15.9, "mean_absolute_difference_in_changes_between_members_as_percent_of_their_mean_size": 114.6}, "LDA against r²SCAN+rVV10": {"on_each_member's_sign": {"agree": 2, "disagree": 0}, "on_each_pair's_order": {"agree": 1, "disagree": 0}, "mean_difference": -33.9, "mean_absolute_difference_as_percent_of_the_mean_size": 4.8, "mean_absolute_difference_in_changes_between_members_as_percent_of_their_mean_size": 72.4}}}]}